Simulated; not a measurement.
{"material": "F-43m GaSb(110) on F-43m ZnS(110)", "family": "junctions of semiconductors and insulators", "design": {"substrate": "ZnS", "film": "GaSb", "fit": 1}, "method": "One abrupt interface between two stoichiometric slabs in vacuum, at 0 K, with the film strained to the substrate. Indices are on the axes of each space group's standard setting. Each crystal was relaxed beforehand in r²SCAN+rVV10 in VASP. The learned potential PET-MAD ranked its faces and endings, and with D3 chose the arrangement, and but for magnetic metals and some other magnets set the film's thinning and inner displacements and each slab's far face, which DFT holds as they are. r²SCAN+rVV10 in our DFT code (PAW, 480 eV, dipole correction) relaxed up to 6 Å on each side of the interface, and the same atoms of each slab alone, for up to three pairs of endings. The values are those of the pair with the highest work of separation less the cost of its two cuts, which is the potential's less what the bare slabs gain in DFT. Band edges are those of the unstrained bulk crystals in HSE06, plus any spin–orbit shift from r²SCAN in VASP, lined up by the atoms' potentials in each slab's middle, and followed to the interface along any field there.", "check_against_measurements": {"summary": "The valence offsets were compared with published measurements on 103 pairs, whatever face was measured, and the conduction offsets on 40, many of them derived from measured gaps. They were 0.91 and 0.93 eV off (root mean square). Half of the valence offsets were within 0.38 eV, but 19 missed by over 1 eV, and the worst by 3.9 eV. Sorted afterwards, those with a face that is said to be made neutral by a partly filled plane, or with a warning of a field, did no better than predicting no change, and those with a gap of over 6 eV were about 1.2 eV off. The work and the dipole are unchecked. About a fifth of the library was added after this comparison: most of its magnets, ordered alloys and semimetals, every crystal of over 24 atoms, and those with Pr, Nd or a noble gas.", "properties": {"valence offset": {"bar": "missed, with a mean error in a change of 0.92 eV, against a bar of 0.35 and 1.76 for predicting no change", "least_change_taken_as_resolved": "0.95 eV"}, "conduction offset": {"bar": "missed, with a mean error in a change of 0.70 eV, against a bar of 0.35 and 1.42 for predicting no change", "least_change_taken_as_resolved": "0.95 eV"}}}, "known_limit": "Our DFT code often warns that a k-mesh, which is shifted off Γ, lacks the crystal's symmetry. For 107 bulk crystals with that warning, the HSE06 gaps were within 0.1 eV of VASP's. Its effect on the slabs is untested.", "warnings": ["Nothing tests how far the two crystals would react in time, or whether this interface could be grown. Other faces, endings or oxygen contents can give very different values."], "substrate": {"formula": "ZnS", "space_group": "F-43m", "lattice_lengths_A": [5.37, 5.37, 5.37], "face": "(110)", "cells_in_the_ending": 1, "outer_planes_before_relaxing": "ZnS, ZnS at 1.9 Å", "on_the_relaxed_bare_face": "each element's outermost atom lies at a depth of 0.0 Å for S and 0.6 Å for Zn", "hse06_gap_eV": 3.4, "r2scan_rvv10_gap_without_spin_orbit_coupling_eV": 2.7, "spin_orbit_coupling_included": true, "bare_ionisation_energy_eV": 6.79, "bare_electron_affinity_eV": 3.39}, "film": {"formula": "GaSb", "space_group": "F-43m", "lattice_lengths_A": [6.11, 6.11, 6.11], "face": "(110)", "cells_in_the_ending": 1, "outer_planes_before_relaxing": "GaSb, GaSb at 2.2 Å", "on_the_relaxed_bare_face": "each element's outermost atom lies at a depth of 0.0 Å for Sb and 0.7 Å for Ga", "note": "The lattice lengths are the unstrained crystal's, and the bare levels the strained film's.", "hse06_gap_eV": 0.61, "r2scan_rvv10_gap_without_spin_orbit_coupling_eV": 0.49, "spin_orbit_coupling_included": true, "bare_ionisation_energy_eV": 4.61, "bare_electron_affinity_eV": 3.99}, "fit": "3 cells of GaSb(110) on 4 of ZnS(110), with [1-1-2] along [1-10], in 81.6 Å² and 146 atoms; the film is strained by +1.5% and +1.5% in the plane and −0.7% along its normal", "values": {"valence_offset_eV": 1.82, "conduction_offset_eV": -0.96, "work_of_separation_J_per_m2": 0.38, "shortest_distance_across_A": 2.4, "interface_dipole_eV": -0.36, "alignment": "straddling (type I), with the lower conduction edge in GaSb and the higher valence edge in GaSb"}, "standard_errors": {}, "definitions": {"valence_offset_eV": "The film's valence edge less the substrate's.", "conduction_offset_eV": "The film's conduction edge less the substrate's.", "work_of_separation_J_per_m2": "The energy to part the interface into two relaxed slabs, with the film still strained.", "shortest_distance_across_A": "The shortest distance between an atom of the substrate and one of the film.", "interface_dipole_eV": "How far joining raises the film's levels against the substrate's, from where a common vacuum level puts them."}, "search": ["the learned potential PET-MAD, with D3's dispersion, relaxed 32 placings, and has a work of separation of 0.35 J/m² for this one", "ZnS ends, before relaxing and in one cell of its face, in ZnS, ZnS at 1.9 Å", "GaSb ends, before relaxing and in one cell of its face, in GaSb, GaSb at 2.2 Å"], "other_endings": [], "bonding": "shortest distance across 2.40 Å (Ga–S, the film's atom first); contacts within 1.17 times their covalent radii and 0.7 Å of both atoms' shortest: Ga–S 2.5 per nm² at 2.40–2.65 Å, Ga–Zn 1.2 per nm² at 2.41 Å, Sb–S 1.2 per nm² at 2.56 Å, Sb–Zn 2.5 per nm² at 2.63–2.65 Å", "structure": {"cell_A": [[7.595, 0.0, 0.0], [0.0, 10.741, 0.0], [0.0, 0.0, 56.0]], "symbols": "Zn S Zn S Zn S Zn S Zn S Zn S Zn S Zn S Zn S Zn S Zn S Zn S Zn S Zn S Zn S Zn S Zn S Zn S Zn S Zn S Zn S Zn S Zn S Zn S Zn S Zn S Zn S Zn S Zn S Zn S Zn S Zn S Zn S Zn S Zn S Zn S Zn S Zn S Zn S Zn S Ga Sb Ga Sb Ga Sb Ga Sb Ga Sb Ga Sb Ga Sb Ga Sb Ga Sb Ga Sb Ga Sb Ga Sb Ga Sb Ga Sb Ga Sb Ga Sb Ga Sb Ga Sb Ga Sb Ga Sb Ga Sb Ga Sb Ga Sb Ga Sb Ga Sb Ga Sb Ga Sb Ga Sb Ga Sb Ga Sb Ga Sb Ga Sb Ga Sb", "substrate_atoms": 80, "positions_from_the_learned_potential_A": [[1.9, 3.07, 8.04], [3.8, 4.12, 7.47], [0.0, 10.74, 9.41], [1.9, 1.34, 9.51], [1.9, 2.7, 11.42], [0.0, 4.05, 11.37], [3.8, 5.37, 13.29], [1.9, 1.34, 13.29], [1.9, 2.69, 15.19], [3.8, 4.03, 15.19], [0.0, 0.0, 17.09], [1.9, 1.34, 17.09], [1.9, 2.69, 18.99], [0.0, 4.03, 18.99], [0.05, 0.05, 20.84], [1.9, 1.43, 20.94], [1.85, 2.73, 22.9], [7.54, 4.04, 22.88], [7.55, 10.45, 24.71], [1.87, 1.29, 24.77], [1.9, 8.44, 8.04], [3.8, 9.49, 7.47], [0.0, 5.37, 9.41], [1.9, 6.71, 9.51], [1.9, 8.07, 11.42], [0.0, 9.42, 11.37], [3.8, 10.74, 13.29], [1.9, 6.71, 13.29], [1.9, 8.06, 15.19], [3.8, 9.4, 15.19], [0.0, 5.37, 17.09], [1.9, 6.71, 17.09], [1.9, 8.06, 18.99], [0.0, 9.4, 18.99], [7.59, 5.34, 20.91], [1.9, 6.69, 20.93], [1.92, 8.0, 22.87], [0.07, 9.4, 22.67], [7.43, 5.53, 24.69], [1.97, 6.52, 24.78], [5.69, 3.07, 8.04], [7.59, 4.12, 7.47], [3.8, 10.74, 9.41], [5.7, 1.34, 9.51], [5.7, 2.7, 11.42], [3.8, 4.05, 11.37], [0.0, 5.37, 13.29], [5.7, 1.34, 13.29], [5.7, 2.69, 15.19], [0.0, 4.03, 15.19], [3.8, 0.0, 17.09], [5.7, 1.34, 17.09], [5.7, 2.69, 18.99], [3.8, 4.03, 18.99], [3.76, 0.04, 20.86], [5.71, 1.33, 20.91], [5.74, 2.57, 22.88], [3.85, 3.93, 22.76], [3.78, 10.54, 24.84], [5.68, 1.21, 24.82], [5.69, 8.44, 8.04], [7.59, 9.49, 7.47], [3.8, 5.37, 9.41], [5.7, 6.71, 9.51], [5.7, 8.07, 11.42], [3.8, 9.42, 11.37], [0.0, 10.74, 13.29], [5.7, 6.71, 13.29], [5.7, 8.06, 15.19], [0.0, 9.4, 15.19], [3.8, 5.37, 17.09], [5.7, 6.71, 17.09], [5.7, 8.06, 18.99], [3.8, 9.4, 18.99], [3.79, 5.34, 20.86], [5.69, 6.68, 20.82], [5.7, 8.22, 22.54], [3.74, 9.46, 22.76], [4.01, 5.72, 24.1], [5.73, 7.1, 24.48], [3.79, 6.3, 47.77], [3.56, 8.83, 48.53], [4.67, 9.6, 46.22], [7.19, 8.7, 46.12], [0.91, 9.62, 43.99], [3.43, 8.72, 44.01], [4.69, 9.62, 41.85], [4.68, 1.55, 41.85], [0.9, 9.62, 39.71], [3.41, 8.71, 39.71], [4.69, 9.62, 37.56], [4.68, 1.55, 37.56], [0.9, 9.62, 35.42], [3.41, 8.71, 35.42], [4.69, 9.62, 33.27], [4.68, 1.55, 33.27], [0.88, 9.59, 31.1], [3.39, 8.7, 31.18], [4.68, 9.6, 29.08], [4.77, 1.5, 29.04], [0.71, 9.39, 26.76], [3.36, 8.99, 26.92], [6.32, 2.72, 47.77], [6.1, 5.25, 48.53], [7.2, 6.02, 46.22], [2.13, 5.12, 46.12], [3.44, 6.04, 43.99], [5.96, 5.14, 44.01], [7.22, 6.04, 41.85], [7.21, 8.71, 41.85], [3.43, 6.04, 39.71], [5.94, 5.13, 39.71], [7.22, 6.04, 37.56], [7.21, 8.71, 37.56], [3.43, 6.04, 35.42], [5.94, 5.13, 35.42], [7.22, 6.04, 33.27], [7.21, 8.71, 33.27], [3.41, 6.04, 31.12], [5.93, 5.11, 31.16], [7.14, 5.95, 28.97], [7.14, 8.62, 29.0], [3.54, 6.37, 26.91], [5.96, 4.91, 26.81], [1.26, 9.88, 47.77], [1.03, 1.67, 48.53], [2.14, 2.44, 46.22], [4.66, 1.54, 46.12], [5.97, 2.46, 43.99], [0.9, 1.56, 44.01], [2.16, 2.46, 41.85], [2.15, 5.13, 41.85], [5.96, 2.46, 39.71], [0.88, 1.55, 39.71], [2.16, 2.46, 37.56], [2.15, 5.13, 37.56], [5.96, 2.46, 35.42], [0.88, 1.55, 35.42], [2.16, 2.46, 33.27], [2.15, 5.13, 33.27], [6.01, 2.46, 31.16], [0.93, 1.55, 31.08], [2.37, 2.61, 29.04], [2.14, 5.24, 28.92], [6.13, 2.3, 26.91], [1.01, 1.36, 27.19]], "relaxed_positions_A": [[1.9, 3.07, 8.04], [3.8, 4.12, 7.47], [0.0, 10.74, 9.41], [1.9, 1.34, 9.51], [1.9, 2.7, 11.42], [0.0, 4.05, 11.37], [3.8, 5.37, 13.29], [1.9, 1.34, 13.29], [1.9, 2.69, 15.19], [3.8, 4.03, 15.19], [0.0, 0.0, 17.09], [1.9, 1.34, 17.09], [1.9, 2.69, 18.99], [0.0, 4.03, 18.99], [0.05, 0.06, 20.84], [1.9, 1.44, 20.94], [1.85, 2.73, 22.93], [7.55, 4.04, 22.88], [7.55, 10.39, 24.71], [1.87, 1.29, 24.8], [1.9, 8.44, 8.04], [3.8, 9.49, 7.47], [0.0, 5.37, 9.41], [1.9, 6.71, 9.51], [1.9, 8.07, 11.42], [0.0, 9.42, 11.37], [3.8, 10.74, 13.29], [1.9, 6.71, 13.29], [1.9, 8.06, 15.19], [3.8, 9.4, 15.19], [0.0, 5.37, 17.09], [1.9, 6.71, 17.09], [1.9, 8.06, 18.99], [0.0, 9.4, 18.99], [7.6, 5.34, 20.93], [1.9, 6.69, 20.92], [1.93, 8.0, 22.88], [0.07, 9.4, 22.65], [7.41, 5.54, 24.7], [1.96, 6.52, 24.79], [5.69, 3.07, 8.04], [7.59, 4.12, 7.47], [3.8, 10.74, 9.41], [5.7, 1.34, 9.51], [5.7, 2.7, 11.42], [3.8, 4.05, 11.37], [0.0, 5.37, 13.29], [5.7, 1.34, 13.29], [5.7, 2.69, 15.19], [0.0, 4.03, 15.19], [3.8, 0.0, 17.09], [5.7, 1.34, 17.09], [5.7, 2.69, 18.99], [3.8, 4.03, 18.99], [3.76, 0.05, 20.87], [5.7, 1.34, 20.91], [5.75, 2.58, 22.89], [3.84, 3.93, 22.77], [3.78, 10.56, 24.83], [5.69, 1.21, 24.82], [5.69, 8.44, 8.04], [7.59, 9.49, 7.47], [3.8, 5.37, 9.41], [5.7, 6.71, 9.51], [5.7, 8.07, 11.42], [3.8, 9.42, 11.37], [0.0, 10.74, 13.29], [5.7, 6.71, 13.29], [5.7, 8.06, 15.19], [0.0, 9.4, 15.19], [3.8, 5.37, 17.09], [5.7, 6.71, 17.09], [5.7, 8.06, 18.99], [3.8, 9.4, 18.99], [3.79, 5.34, 20.87], [5.69, 6.68, 20.82], [5.69, 8.23, 22.53], [3.74, 9.47, 22.75], [4.01, 5.73, 24.11], [5.72, 7.11, 24.46], [3.81, 6.3, 47.76], [3.58, 8.82, 48.52], [4.69, 9.59, 46.22], [7.21, 8.69, 46.11], [0.93, 9.61, 43.98], [3.45, 8.71, 44.01], [4.71, 9.61, 41.85], [4.7, 1.54, 41.85], [0.91, 9.61, 39.7], [3.43, 8.7, 39.7], [4.71, 9.61, 37.56], [4.7, 1.54, 37.56], [0.91, 9.61, 35.41], [3.43, 8.7, 35.41], [4.71, 9.61, 33.27], [4.7, 1.54, 33.27], [0.88, 9.58, 31.09], [3.39, 8.7, 31.18], [4.66, 9.59, 29.09], [4.77, 1.49, 29.05], [0.71, 9.39, 26.77], [3.37, 8.99, 26.91], [6.34, 2.71, 47.76], [6.11, 5.24, 48.52], [7.22, 6.01, 46.22], [2.15, 5.11, 46.11], [3.46, 6.03, 43.98], [5.98, 5.13, 44.01], [7.24, 6.03, 41.85], [7.23, 8.7, 41.85], [3.45, 6.03, 39.7], [5.96, 5.12, 39.7], [7.24, 6.03, 37.56], [7.23, 8.7, 37.56], [3.45, 6.03, 35.41], [5.96, 5.12, 35.41], [7.24, 6.03, 33.27], [7.23, 8.7, 33.27], [3.42, 6.04, 31.12], [5.94, 5.11, 31.16], [7.15, 5.95, 28.99], [7.14, 8.62, 29.01], [3.55, 6.37, 26.9], [5.97, 4.9, 26.83], [1.28, 9.88, 47.76], [1.05, 1.66, 48.52], [2.16, 2.43, 46.22], [4.68, 1.53, 46.11], [5.99, 2.45, 43.98], [0.92, 1.55, 44.01], [2.18, 2.45, 41.85], [2.17, 5.12, 41.85], [5.98, 2.45, 39.7], [0.9, 1.54, 39.7], [2.18, 2.45, 37.56], [2.17, 5.12, 37.56], [5.98, 2.45, 35.41], [0.9, 1.54, 35.41], [2.18, 2.45, 33.27], [2.17, 5.12, 33.27], [6.03, 2.45, 31.15], [0.95, 1.55, 31.06], [2.38, 2.62, 29.03], [2.15, 5.25, 28.92], [6.11, 2.29, 26.91], [1.0, 1.37, 27.2]], "largest_force_eV_per_A": 0.024}, "run_times": ["structure search with the learned potential PET-MAD and D3 (146 atoms): 263 s on 16 vCPUs (AMD EPYC).", "r²SCAN+rVV10 potentials and edges of a bulk crystal in our DFT code, 2 runs (2 atoms): 4 s each on 16 vCPUs (AMD EPYC).", "HSE06 band edges of a bulk crystal in our DFT code, 2 runs (2 atoms): 8 to 9 s each on 16 vCPUs (AMD EPYC, Intel Xeon).", "r²SCAN+rVV10 relaxation of a slab in our DFT code, 3 runs (66 to 146 atoms): 64 to 180 s each on 16 vCPUs (AMD EPYC).", "r²SCAN+rVV10 single point of a slab in our DFT code, 3 runs (66 to 146 atoms): 31 to 236 s each on 16 vCPUs (AMD EPYC, Intel Xeon)."]}